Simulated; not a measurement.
{"formula": "Y4Pt3Sn", "space_group": "Pmm2", "property": "electric field gradients and quadrupole couplings", "method": {"name": "r²SCAN", "program": "dft", "known_error": "These runs use's own PAW data, which differ from the ground state's."}, "notes": ["The gradients are for atoms at rest. Vzz is the tensor's principal value of largest size. A site's number counts its element's sites in the structure's order.", "Spin–orbit coupling is left out, which can move the gradients at and beside Pt and Sn. In our tests it moved some heavy elements' by next to nothing, and Bi's in Bi₂Se₃ by over half."], "caution": "Some of these results are doubtful; see the notes after them.", "values": {"sites": {"Y1": {"Vzz_1e21_V_per_m2": 0.96, "asymmetry": 0.05}, "Y2": {"Vzz_1e21_V_per_m2": -1.75, "asymmetry": 0.21}, "Y3": {"Vzz_1e21_V_per_m2": 1.2, "asymmetry": 0.52}, "Y4": {"Vzz_1e21_V_per_m2": 1.56, "asymmetry": 0.23}, "Pt1": {"Vzz_1e21_V_per_m2": -12.7, "asymmetry": 1.0}, "Pt2": {"Vzz_1e21_V_per_m2": -20.1, "asymmetry": 0.11, "Vzz_axis": "along b"}, "Pt3": {"Vzz_1e21_V_per_m2": 20.5, "asymmetry": 0.09, "Vzz_axis": "along a"}, "Sn": {"Vzz_1e21_V_per_m2": 3.78, "asymmetry": 0.65}}}, "structure": {"cell": {"a": 3.89, "b": 4.472, "c": 10.779}, "sites": [["Y", "1a", 0, 0, 0], ["Y", "1b", 0, 0.5, 0.3008], ["Y", "1c", 0.5, 0, 0.5095], ["Y", "1d", 0.5, 0.5, 0.7724], ["Pt", "1a", 0, 0, 0.7323], ["Pt", "1b", 0, 0.5, 0.5642], ["Pt", "1c", 0.5, 0, 0.2375], ["Sn", "1d", 0.5, 0.5, 0.0685]], "relaxed_in": "r²SCAN", "starting_structure": "a guess, made by putting other elements into a known structure and scaling its cell"}, "ground_state": {"method": "r²SCAN", "program": "dft", "energy_above_hull_meV_per_atom": 49, "magnetic_order": "none"}, "notes_on_the_results": {"notes": ["By Löwdin's projections in the DFT code, Pt1's d orbitals hold 9.07 electrons, and dxy + dx²−y² − (dxz + dyz)/2 − dz² is +0.03, with z along the axis of Vzz; Pt2's d orbitals hold 9.08 electrons, and dxy + dx²−y² − (dxz + dyz)/2 − dz² is +0.02, with z along the axis of Vzz; Pt3's d orbitals hold 9.05 electrons, and dxy + dx²−y² − (dxz + dyz)/2 − dz² is −0.07, with z along the axis of Vzz. These counts move charge from anions to cations, so they compare only between sites with like neighbours, and to about 0.03 electron. A positive imbalance makes Vzz more positive, but uneven p orbitals, which aren't counted, often outweigh it.", "The gradient at Pt1, Pt2 and Pt3 is what is left of large parts that cancel.", "At Y1, Y2, Y3, Y4 and Sn, a coarser mesh of k-points may change the gradient by up to a quarter, or by 0.04 × 10²¹ V/m² where it is small.", "We haven't compared a gradient at Pt1, Pt2 and Pt3 with measurement, so the known error doesn't cover it.", "Where the asymmetry is near 1, Vzz's sign and axis say little."]}, "run_times": {"this_property": ["r²SCAN single point with electric field gradients (8 atoms, 2,184 k-points): 3.1 min on 4 vCPUs (Intel Xeon).", "r²SCAN single point with electric field gradients on a coarser k-mesh as a check (8 atoms, 960 k-points): 2.9 min on 4 vCPUs (Intel Xeon).", "r²SCAN single point (8 atoms, 480 k-points): 50 s on 4 vCPUs (AMD EPYC).", "Together these used 27 vCPU-minutes."]}}